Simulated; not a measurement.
{"formula": "Ra2La2Cu2Ti2O11", "space_group": "P4/mmm", "property": "effective masses", "method": {"name": "r²SCAN without spin–orbit coupling or phonons, as the bare bands' conductivity masses, averaged over each edge's carriers at 300 K", "program": "The DFT code and BoltzTraP2 26.3.1", "known_error": "We have no test on magnets, whose masses depend strongly on the functional."}, "notes": ["A carrier's mass is the harmonic mean over directions.", "The distance to the next band is the least at one k-point, among the states within 0.1 eV of the edge.", "Spin–orbit coupling on its heavy atoms can change the masses markedly.", "The moments are held in their order, which a real crystal may have lost at 300 K. Another order, even of nearly the same energy, can halve or double a heavy mass.", "Values are capped at 50 mₑ. A heavier mass is only rough, and the interpolation's noise can make it far too light.", "The remaining notes are on the crystal's structure and ground state.", "Nearly all the compounds of Ra from which the hull is built are copies of like elements' compounds, so a missing competing phase is likelier than usual.", "r²SCAN can choose the wrong magnetic order, or give one to a crystal that really has none."], "caution": "Some of these results are doubtful; see the notes after them.", "values": {"electron_mass_mₑ": 0.95, "electron_masses_by_direction_mₑ": {"in the ab plane": 0.64, "along c": "over 50"}, "electron_density_of_states_mass_mₑ": 2.0, "effective_density_of_conduction_states_at_300_K_per_cm3": 6.9e+19, "distance_to_the_next_conduction_band_of_its_spin_eV": 0.0, "hole_mass_mₑ": 0.59, "hole_masses_by_direction_mₑ": {"in the ab plane": 0.39, "along c": "over 50"}, "hole_density_of_states_mass_mₑ": 2.6, "effective_density_of_valence_states_at_300_K_per_cm3": 1e+20, "distance_to_the_next_valence_band_of_its_spin_eV": 0.0}, "structure": {"cell": {"a": 3.946, "c": 16.209}, "sites": [["Ra", "2g", 0, 0, 0.2637], ["La", "1a", 0, 0, 0], ["La", "1b", 0, 0, 0.5], ["Cu", "2h", 0.5, 0.5, 0.393], ["Ti", "2h", 0.5, 0.5, 0.1242], ["O", "1c", 0.5, 0.5, 0], ["O", "2h", 0.5, 0.5, 0.2379], ["O", "4i", 0, 0.5, 0.1123], ["O", "4i", 0, 0.5, 0.403]], "relaxed_in": "r²SCAN", "starting_structure": "a guess, made by putting other elements into another crystal's structure, with its cell estimated from like compounds, by learned potentials and a fit to DFT's volumes"}, "ground_state": {"method": "r²SCAN", "program": "dft", "energy_above_hull_meV_per_atom": 0, "magnetic_order": "antiferromagnetic"}, "notes_on_the_results": {"notes": ["Electrons: 0.64 mₑ in the ab plane and 130 along c, with a harmonic mean of 0.95. Their density-of-states mass, with all bands and valleys, is 1.96 mₑ. At the edge's own wavevector, the next band of its spin lies 0.01 eV higher. Among the states within 0.1 eV of the edge, that vertical distance falls to zero.", "Holes: 0.39 mₑ in the ab plane and over 4000 along c, with a harmonic mean of 0.59. Their density-of-states mass, with all bands and valleys, is 2.59 mₑ. At the edge's own wavevector, the next band of its spin lies 0.02 eV lower. Among the states within 0.1 eV of the edge, that vertical distance falls to zero.", "The gap of these bands, 0.41 eV, is well under HSE06's, 2.56, but HSE06 can overstate the gaps of such compounds, so either may be the nearer.", "The magnetic cell is twice as large as the crystal's primitive cell. That folds the bands, so the next band can be the same one, brought from another wavevector.", "The remaining notes are on the crystal's structure and ground state.", "Without a U, the gap in r²SCAN of a compound with moments on an open d shell can be several times too narrow."]}, "run_times": {"this_property": ["r²SCAN single point with band energies, 9 runs (38 atoms, 100 k-points, spin-polarised): from 46 s (bands at 21 k-points) to 8.8 min (bands at 200 k-points) on 16 vCPUs, summing to 35 min.", "BoltzTraP2, band interpolation and Boltzmann transport (38 atoms, 8 bands, 422 irreducible k-points): 7 s on 4 vCPUs (Intel Xeon).", "Together these used 9.3 vCPU-hours."]}}